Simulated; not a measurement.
{"series": "Selective deposition: Mo(C₆H₆)₂ [bis(benzene)molybdenum] on a layer of SiMe₂(NMe₂)₂ [bis(dimethylamino)dimethylsilane] on each surface", "what_changes": "the surface", "about": "These values are gathered from the members' own records, and the series may have further members that aren't given here. A pair of members is compared in the methods that have both. The methods disagree on it if two put it in opposite orders, each by more than any stated margin, and it's otherwise too close to tell if one is within that margin. Signs are counted likewise. A percentage is null where the mean size is within the margin. Agreement between methods doesn't show that they're right.", "quantities": [{"quantity": "the whole precursor's adsorption energy on the full layer, in eV", "methods_and_checks": ["Plane-wave PAW DFT on slabs in the DFT code. Learned potentials proposed the structures, r²SCAN+rVV10 converged them, and any other method is a single point on those. Energies have no zero-point terms. Each member has the fastest of its searched reactions, by transition-state theory at 250 °C and 10 Pa, so the sort can change along the series. A product can fall back until its by-product leaves, or until a further step uses it up, which is assumed to take a second. An H atom that splits off an arriving molecule on a metal is assumed not to return. The layer is one packing in a small periodic cell, on an ideal slab, and a missing molecule repeats in every cell. A real layer has a range of gaps, and boundaries and dirt, and can spread aside to make room. A co-reactant can also change it, as by hydrolysing a silane's remaining ligands. So these numbers don't say whether a real film grows. No barrier in a layer has been checked against a measurement. Forty cases on layers were searched again, from another seed and with twice the effort. In r²SCAN+rVV10, 76 bound states moved by 0.06 eV on average (5% of the binding), and three were lower by 0.2 to 0.9 eV. 126 reactions' tops moved by 0.15 eV (13% of their mean distance from the gas's level): 12 were lower by 0.2 to 1.3 eV, and 14 higher by 0.2 to 1.0. So the fastest rate at 250 °C moved over a hundredfold on 17 of 75 faces. Both searches share their potentials and their rules for sites, and can miss the same path. These are calculated steps on ideal slabs, and no forecast of whether or where a film grows, even where the methods agree. A rule that we built on such steps called 22 of 50 published cases of selective deposition rightly (44%), where always saying “no selectivity” gets 25."], "members": [{"member": "bare Mo(110)", "r²SCAN+rVV10": -0.69, "rev-vdW-DF2": -0.58, "optB88-vdW": -0.81}, {"member": "bare TiN(100)", "r²SCAN+rVV10": -0.71, "rev-vdW-DF2": -0.6, "optB88-vdW": -0.84}, {"member": "bare W(110)", "r²SCAN+rVV10": -0.63, "rev-vdW-DF2": -0.5, "optB88-vdW": -0.72}]}, {"quantity": "the energy of the fastest reaction's top on the full layer, from the reactants, in eV"}, {"quantity": "the whole precursor's adsorption energy on the layer with one molecule missing, in eV", "methods_and_checks": ["Plane-wave PAW DFT on slabs in the DFT code. Learned potentials proposed the structures, r²SCAN+rVV10 converged them, and any other method is a single point on those. Energies have no zero-point terms. Each member has the fastest of its searched reactions, by transition-state theory at 250 °C and 10 Pa, so the sort can change along the series. A product can fall back until its by-product leaves, or until a further step uses it up, which is assumed to take a second. An H atom that splits off an arriving molecule on a metal is assumed not to return. The layer is one packing in a small periodic cell, on an ideal slab, and a missing molecule repeats in every cell. A real layer has a range of gaps, and boundaries and dirt, and can spread aside to make room. A co-reactant can also change it, as by hydrolysing a silane's remaining ligands. So these numbers don't say whether a real film grows. No barrier in a layer has been checked against a measurement. Forty cases on layers were searched again, from another seed and with twice the effort. In r²SCAN+rVV10, 76 bound states moved by 0.06 eV on average (5% of the binding), and three were lower by 0.2 to 0.9 eV. 126 reactions' tops moved by 0.15 eV (13% of their mean distance from the gas's level): 12 were lower by 0.2 to 1.3 eV, and 14 higher by 0.2 to 1.0. So the fastest rate at 250 °C moved over a hundredfold on 17 of 75 faces. Both searches share their potentials and their rules for sites, and can miss the same path. These are calculated steps on ideal slabs, and no forecast of whether or where a film grows, even where the methods agree. A rule that we built on such steps called 22 of 50 published cases of selective deposition rightly (44%), where always saying “no selectivity” gets 25."], "members": [{"member": "bare Mo(110)", "r²SCAN+rVV10": -2.6, "rev-vdW-DF2": -2.35, "optB88-vdW": -2.42}, {"member": "bare TiN(100)", "r²SCAN+rVV10": -0.98, "rev-vdW-DF2": -0.79, "optB88-vdW": -1.02}, {"member": "bare W(110)", "r²SCAN+rVV10": -4.17, "rev-vdW-DF2": -3.49, "optB88-vdW": -3.27}]}, {"quantity": "the energy of the fastest reaction's top on the layer with one molecule missing, from the reactants, in eV"}]}